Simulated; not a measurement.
{"title": "F dissolved in Nb, between its sites and at its vacancies", "series": ["F in elemental metals, at vacancies", "F in elemental metals, between the sites", "Light impurities in Nb, at vacancies", "Light impurities in Nb, between the sites"], "method": "Plane-wave PAW DFT in VASP 6.6.1, in a neutral periodic cell of the ideal crystal, of fixed size, with no spin–orbit coupling. The supercells have no spin, though PBEsol tested the guest's main structures for a moment. The learned potentials PET-OMat-S 1.0 and PET-MAD-S 1.6 proposed structures and shaped the optimiser's steps, and give none of the values. r²SCAN relaxed them with quicker settings: a coarse 2×2×2 k-mesh, a smearing of 0.2 eV, a cutoff of 400 eV, and softer PAW datasets, some with fewer semicore shells. Those also gave the guest's force constants, by central differences with the host held still. Its final energies are single points at 500 eV, with the recommended or harder datasets, on a 4×4×4 mesh in the coarse mesh's density (Harris's energy), extrapolated from a smearing of 0.1 eV to none. For those each structure was given any symmetry that it had within 0.1 Å, and stretched to those datasets' lattice, which was relaxed at 800 eV. r²SCAN+rVV10, PBEsol and RPBE gave single points at those structures on the coarse mesh, stretched to each one's own lattice (for r²SCAN+rVV10 only to first order, by the pressure), and take r²SCAN's correction for the mesh and its force constants. Each relaxed its own gases and elements.", "search": "Each potential relaxed the guest from starts all over the crystal and within 2.8 Å of each vacancy, and shook the lowest forms. r²SCAN screened the unlike low ones by single points, and relaxed the likeliest. A lower form can be missed, and the guest meets no other defect or guest. Twenty random cases were searched again, harder and from another seed but with the same potentials. They gave no lower interstitial, and one trap that was 0.04 eV lower. ", "definitions": "A solution energy is that of putting one guest atom in the crystal, in the lowest form found, and is positive where that costs energy. It's static unless it has the zero-point energies, of the guest and the gas alone. At a vacancy the guest may take the empty site or lie beside it, and the removed atom joins the host. A binding energy is that gained when an interstitial guest meets a vacancy that is already there. A solubility is the guests per host atom in equilibrium with 1 bar of each named gas, for an ideal gas and guests that don't meet. Above about −2 it only says how far the guest's activity must fall for the solution to be dilute, and any compound that the guest forms with the host would cap it. Values at a temperature count the guest's own harmonic vibrations and its equivalent places, but not the host's vibrations, expansion, melting or changes of phase, which can be worth a decade or two. A relaxation volume is the defect's swelling of the crystal at a fixed shape: the rise in the cell's pressure times its volume, over the bulk modulus for an even scaling of the perfect crystal. A free crystal's can differ much where the crystal is anisotropic or its atoms shift under pressure, and a small one even in sign. The strain energy is roughly what the even swelling would release, and hasn't been taken off.", "known_errors": "We found no sound measurement for this sort of guest and host, so these values are unchecked. In tests, a still finer mesh moved solution and binding energies by up to 0.07 eV (6%) in eight cases, harder datasets at 600 eV by up to 0.04 eV (1%) in six, and a self-consistent density moved five solution energies by up to 0.03 eV (1%). Seventeen metals' vacancies were within 3% of a second program's. The fine mesh's own correction can be 0.6 eV (20 to 60%), so the other methods, which borrow it, aren't wholly independent. The cell's size wasn't tested. Relaxation volumes come from the coarse mesh, and were up to 12% off for five interstitials, and probably about 20% for copper's vacancy, though one doubtful test gave 50%.", "host": {"name": "Nb", "structure": "body-centred cubic", "space_group": "Im-3m (229)", "r²SCAN lattice constants, Å": [3.302, 3.302, 3.302], "r²SCAN bulk modulus, under a uniform stretch with no relaxation, GPa": 174, "supercell": "108 sites, about 14 Å or more from their images"}, "forms": {"as an interstitial": {"solution energy, eV": {"from F₂ gas": {"static": {"r²SCAN": -2.35, "r²SCAN+rVV10": -2.41, "PBEsol": -1.72, "RPBE": -1.4}, "with zero-point energies": {"r²SCAN": -2.32, "r²SCAN+rVV10": -2.38, "PBEsol": -1.69, "RPBE": -1.37}}, "from HF, leaving H₂": {"static": {"r²SCAN": 0.48, "r²SCAN+rVV10": 0.41, "PBEsol": 1.08, "RPBE": 1.3}, "with zero-point energies": {"r²SCAN": 0.42, "r²SCAN+rVV10": 0.36, "PBEsol": 1.02, "RPBE": 1.25}}}, "agreement": "r²SCAN, r²SCAN+rVV10, PBEsol and RPBE put the static solution energy from F₂ gas from -2.41 to -1.40 eV, a spread of 43% of r²SCAN's value.", "log₁₀ of the solubility in this form": {"under F₂": {"100 °C": {"r²SCAN": 27.7, "r²SCAN+rVV10": 28.5, "PBEsol": 19.3, "RPBE": 14.9}, "400 °C": {"r²SCAN": 13.8, "r²SCAN+rVV10": 14.2, "PBEsol": 9.1, "RPBE": 6.6}, "800 °C": {"r²SCAN": 7.4, "r²SCAN+rVV10": 7.7, "PBEsol": 4.4, "RPBE": 2.9}}, "under HF and H₂": {"100 °C": {"r²SCAN": -9.7, "r²SCAN+rVV10": -8.8, "PBEsol": -17.8, "RPBE": -20.9}, "400 °C": {"r²SCAN": -7.1, "r²SCAN+rVV10": -6.6, "PBEsol": -11.6, "RPBE": -13.3}, "800 °C": {"r²SCAN": -5.8, "r²SCAN+rVV10": -5.5, "PBEsol": -8.7, "RPBE": -9.7}}}, "r²SCAN's lowest form": {"form": "The guest lies 1.66 Å from the nearest site, which is one of Nb.", "guest's nearest atoms' distances, Å": {"Nb": [2.12, 2.12, 2.39, 2.39, 2.39, 2.39]}, "guest's Bader charge, e": -0.87, "guest's Bader volume, Å³": 8.4, "quanta of the guest's vibrations, meV": [25, 25, 65], "relaxation volume, Å³": 10.2, "strain energy of the fixed cell, eV": 0.03, "atoms around the guest (x y z from it, Å)": "Nb 0.00 0.00 -2.12; Nb 0.00 0.00 2.12; Nb 1.69 -1.69 0.00; Nb -1.69 1.69 0.00; Nb 1.69 1.69 0.00; Nb -1.69 -1.69 0.00; Nb 0.00 -3.31 1.68; Nb -3.31 0.00 1.68"}}, "at a vacancy": {"lone vacancy's formation energy, eV": {"r²SCAN": 2.85, "r²SCAN+rVV10": 2.96, "PBEsol": 2.91, "RPBE": 2.66}, "solution energy, with the making of the vacancy, eV": {"from F₂ gas": {"static": {"r²SCAN": -1.12, "r²SCAN+rVV10": -1.12, "PBEsol": -0.65, "RPBE": -0.47}, "with zero-point energies": {"r²SCAN": -1.11, "r²SCAN+rVV10": -1.11, "PBEsol": -0.64, "RPBE": -0.45}}, "from HF, leaving H₂": {"static": {"r²SCAN": 1.7, "r²SCAN+rVV10": 1.7, "PBEsol": 2.15, "RPBE": 2.23}, "with zero-point energies": {"r²SCAN": 1.63, "r²SCAN+rVV10": 1.63, "PBEsol": 2.08, "RPBE": 2.17}}}, "binding energy, eV": {"static": {"r²SCAN": 1.63, "r²SCAN+rVV10": 1.68, "PBEsol": 1.84, "RPBE": 1.73}, "with zero-point energies": {"r²SCAN": 1.64, "r²SCAN+rVV10": 1.69, "PBEsol": 1.85, "RPBE": 1.74}}, "agreement": "r²SCAN, r²SCAN+rVV10, PBEsol and RPBE put the static binding energy from 1.63 to 1.84 eV, a spread of 13% of r²SCAN's value.", "log₁₀ of the vacancies per host atom that would trap half of the guests": {"100 °C": {"r²SCAN": -22.4, "r²SCAN+rVV10": -23.1, "PBEsol": -25.3, "RPBE": -23.9}, "400 °C": {"r²SCAN": -12.6, "r²SCAN+rVV10": -13.0, "PBEsol": -14.2, "RPBE": -13.4}, "800 °C": {"r²SCAN": -8.1, "r²SCAN+rVV10": -8.3, "PBEsol": -9.1, "RPBE": -8.6}}, "log₁₀ of the solubility in this form, with vacancies in equilibrium": {"under F₂": {"100 °C": {"r²SCAN": 11.7, "r²SCAN+rVV10": 11.7, "PBEsol": 5.3, "RPBE": 2.8}, "400 °C": {"r²SCAN": 5.1, "r²SCAN+rVV10": 5.1, "PBEsol": 1.5, "RPBE": 0.1}, "800 °C": {"r²SCAN": 2.1, "r²SCAN+rVV10": 2.1, "PBEsol": -0.1, "RPBE": -1.1}}, "under HF and H₂": {"100 °C": {"r²SCAN": -25.7, "r²SCAN+rVV10": -25.7, "PBEsol": -31.8, "RPBE": -33.0}, "400 °C": {"r²SCAN": -15.8, "r²SCAN+rVV10": -15.8, "PBEsol": -19.2, "RPBE": -19.8}, "800 °C": {"r²SCAN": -11.1, "r²SCAN+rVV10": -11.1, "PBEsol": -13.2, "RPBE": -13.7}}}, "in r²SCAN": {"form": "The guest lies 1.32 Å from the nearest site, which is one of Nb. Site with no atom of its own within 0.7 Å: Nb (1.3 Å from the guest).", "guest's nearest atoms' distances, Å": {"Nb": [2.26, 2.34, 2.34, 2.34, 2.34]}, "guest's Bader charge, e": -0.84, "guest's Bader volume, Å³": 10.0, "quanta of the guest's vibrations, meV": [29, 29, 38], "relaxation volume, Å³": -3.4, "strain energy of the fixed cell, eV": 0.0, "atoms around the guest (x y z from it, Å)": "Nb 0.00 0.00 2.26; Nb 1.64 -1.64 0.32; Nb -1.64 1.64 0.32; Nb 1.64 1.64 0.32; Nb -1.64 -1.64 0.32; Nb 3.36 0.00 -1.32; Nb 0.00 3.36 -1.32; Nb 0.00 -3.36 -1.32"}}}, "run_times": ["a perfect crystal, relaxed in r²SCAN in VASP, 3 runs (1 atoms): 56 to 108 s each on 32 vCPUs (AMD EPYC).", "a perfect crystal, relaxed in PBEsol in VASP, 2 runs (1 atoms): 35 to 43 s each on 32 vCPUs (AMD EPYC, Intel Xeon).", "a perfect crystal, relaxed in RPBE in VASP, 2 runs (1 atoms): 41 to 53 s each on 32 vCPUs (AMD EPYC).", "a perfect crystal, relaxed in r²SCAN+rVV10 in VASP, 2 runs (1 atoms): 99 to 102 s each on 32 vCPUs (AMD EPYC).", "a reference gas, relaxed in r²SCAN in VASP, with its vibrations, 3 runs (2 atoms): 197 to 355 s each on 16 vCPUs (AMD EPYC, Intel Xeon).", "a reference gas, relaxed in PBEsol in VASP, with its vibrations, 3 runs (2 atoms): 142 to 195 s each on 16 vCPUs (AMD EPYC, Intel Xeon).", "a reference gas, relaxed in RPBE in VASP, with its vibrations, 3 runs (2 atoms): 90 to 153 s each on 16 vCPUs (AMD EPYC).", "a reference gas, relaxed in r²SCAN+rVV10 in VASP, with its vibrations, 3 runs (2 atoms): 550 to 829 s each on 16 vCPUs (AMD EPYC).", "single points in r²SCAN and r²SCAN+rVV10 in VASP, with Bader charges by critic2, and r²SCAN's levels on the fine mesh, 5 runs (107 to 109 atoms): 5,939 to 13,766 s each on 32 vCPUs (AMD EPYC, Intel Xeon).", "a PBEsol single point in VASP, on the coarse mesh, 5 runs (107 to 109 atoms): 1,964 to 2,531 s each on 16 vCPUs (AMD EPYC, Intel Xeon).", "a RPBE single point in VASP, on the coarse mesh, 5 runs (107 to 109 atoms): 2,168 to 2,471 s each on 16 vCPUs (AMD EPYC, Intel Xeon).", "a search for forms and paths with the learned potential PET-OMat-S 1.0, which only proposes structures (109 atoms): 304 s on 8 vCPUs (AMD EPYC).", "a search for forms and paths with the learned potential PET-MAD-S 1.6, which only proposes structures (109 atoms): 379 s on 8 vCPUs (AMD EPYC).", "the choice of the next runs, with any further paths from the learned potential PET-OMat-S 1.0, 3 runs: 1 to 2 s each on 4 vCPUs (AMD EPYC, Intel Xeon).", "a r²SCAN single point in VASP, to screen a proposed structure, 2 runs (109 atoms): 1,647 to 3,424 s each on 16 vCPUs (AMD EPYC, Intel Xeon).", "a r²SCAN relaxation in VASP, with the guest's force constants, 2 runs (108 to 109 atoms): 7,410 to 7,920 s each on 32 vCPUs (AMD EPYC).", "a r²SCAN search for a saddle in VASP, with the guest's force constants and a descent to its ends (109 atoms): 6,923 s on 32 vCPUs (Intel Xeon).", "PBEsol single points in VASP, with and without spin, 3 runs (108 to 109 atoms): 4,870 to 5,745 s each on 16 vCPUs (AMD EPYC).", "a search for single sites' forms with the learned potential PET-MAD-S 1.6, which only proposes structures (107 atoms): 222 s on 4 vCPUs (AMD EPYC).", "a search for single sites' forms with the learned potential PET-OMat-S 1.0, which only proposes structures (107 atoms): 150 s on 4 vCPUs (AMD EPYC).", "a r²SCAN relaxation in VASP (107 atoms): 2,747 s on 32 vCPUs (Intel Xeon).", "a search for the guest's forms at a vacancy with the learned potential PET-OMat-S 1.0, which only proposes structures (108 atoms): 182 s on 8 vCPUs (Intel Xeon).", "a search for the guest's forms at a vacancy with the learned potential PET-MAD-S 1.6, which only proposes structures (108 atoms): 199 s on 8 vCPUs (AMD EPYC)."]}